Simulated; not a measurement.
{"subject": "Diffusion of Cu along the coherent interface of Al(111) with Ti-terminated TiN(111)", "series": ["Solutes and the host's own atoms diffusing along the coherent interface of Al(111) with Ti-terminated TiN(111), in which the moving element changes", "Diffusion of Cu along interfaces of Al (fcc), in which the liner or cap changes"], "method": "Plane-wave PAW r²SCAN, at a cutoff of 510 eV, with no spin–orbit coupling, zero-point energy, tunnelling or entropy. The periodic cell has 156 sites and one defect, 9.8 Å from its images. Its size is fixed, as are the atoms at its second interface, 13.8 Å away through the Al and 9.8 Å on the other side. The perfect crystal's cell has 108 sites, and meshes that are about as dense. A learned potential proposed the defect's forms and the hops between them, some of several atoms at once, from 4.5 Å into the Al, where heights are negative, to 1.0 Å beyond the interface. The guest wasn't tried on the sites of the TiN or inside that, where it may lie lower. An optimiser of ours then relaxed on r²SCAN's forces the forms that might be lowest, and the forms and saddles of the lowest routes, aiming at 0.03 eV/Å, on 6 k-points and with a Gaussian smearing of 0.25 eV. Those runs had no spin. Hops in which atoms pass from site to site in a ring round the cell were left out. Each relaxed hop was traced from end to end, in steps that move no atom by more than about 1 Å, so a short one may have no points but its ends and its top. No frequencies were calculated. Each energy is a single point on 29 k-points, with a search for lower electronic states, extrapolated from a smearing of 0.15 eV. There the program solves a few k-points and interpolates to the rest, and the search's trials take a coarser mesh. The other methods are such single points on r²SCAN's deciding structures, on 29 k-points, scaled to their own volume of Al: PBEsol (480 eV, lengths × 1.0048) and RPBE (480 eV, lengths × 1.0177). Lengths, charges and moments are r²SCAN's. A route is a chain of hops that carries Cu on without end, at least partly along the named direction, and its migration barrier is its highest point over that defect's lowest form. A guest and its vacancy or extra atom travel together, within about half the cell's width, so routes on which they part are left out. Each activation energy counts from the lowest state in its own cell, so where the interface binds the mover it can have a higher one than the crystal and still carry more. An activation energy adds the cost of forming that defect from the lowest state of Cu in the same cell, with the host's atoms taken from or given to the perfect crystal.", "known_errors": "In random cases without a gap, a second search, twice as hard and on another potential, changed the easiest direction's value by 0.03 eV on average (2% of the mean value), and by over 0.1 eV in 4 of 32, and the other direction's by 0.02 eV on average (1% of the mean value), and by over 0.1 eV in 3 of 32. In tests, mostly of metals' grain boundaries, a new search in a cell of about twice the area changed the easiest direction's value by 0.15 eV on average (8% of the mean value), and by over 0.1 eV in 7 of 12, and the other direction's by 0.13 eV on average (6% of the mean value), and by over 0.1 eV in 3 of 11. One ordered boundary or interface at 0 K isn't a real one, which is more disordered and has many routes.", "lab_check": "This sort missed its lab check, of activation energies along wires' interfaces. Differences between liners or caps were off by 0.39 eV, or 128% of their measured size. Real liners and caps are often amorphous, and ours are crystals.", "clean_interface": {"method": "r²SCAN", "surface_cells_of_wire_and_partner": [1, 1], "angle_between_their_shortest_lattice_vectors_deg": 0.0, "wire_strain_percent": 0, "partner_principal_strains_percent": [-5.6, -5.6], "wire_thickness_A": 13.8, "partner_thickness_A": 9.7, "wire_atoms_in_a_full_layer": 12, "wire_atoms_added_at_the_interface": 0, "wires_outer_layers": [{"atoms": 12, "spacing_from_the_partners_first_layer_A": 2.26}], "pairs_across_the_interface": {"Al-N": {"shortest_A": 3.83}, "Al-Ti": {"shortest_A": 2.79, "within_3.37_A": {"pairs_per_nm2": 43.4, "mean_A": 2.79}}}, "work_of_separation_J_m2": 4.18, "work_of_parting_one_layer_within_the_wire_J_m2": 1.93, "found_by": "learned potentials' searches over translations and the number of the wire's atoms, with the lowest forms relaxed in r²SCAN. The orientation and termination were chosen, and the interface was kept sharp."}, "in_the_perfect_crystal": [{"defect": "Cu on a site", "searched": {"PET-MAD": {"starts": 5, "forms": 1}, "r²SCAN": {"forms": 1}}, "forms": [{"form": "A", "Cu": {"neighbours_A": {"Al": [2.77, 2.78, 2.78, 2.78, 2.78, 2.78, 2.79, 2.79, 2.79, 2.79, 2.79, 2.79]}, "next_atom_beyond_those_A": 3.99, "Voronoi_volume_A3": 15.3, "from_the_nearest_Al_site_A": 0.01}, "over_the_lowest_form_eV": {"r²SCAN": 0.0}}], "lowest_form_over_the_lowest_state_of_Cu_here_eV": {"r²SCAN": 0.0, "PBEsol": 0.0, "RPBE": 0.0}}, {"defect": "Cu in place of Al, with one Al vacancy", "searched": {"PET-MAD": {"starts": 20, "forms": 4, "paths": 6}, "r²SCAN": {"forms": 4, "paths": 2}}, "forms": [{"form": "A", "Cu": {"neighbours_A": {"Al": [2.73, 2.75, 2.75, 2.75, 2.75, 2.75, 2.75, 2.76, 2.76, 2.79, 2.79]}, "next_atom_beyond_those_A": 3.96, "Voronoi_volume_A3": 15.8, "from_the_nearest_Al_site_A": 0.06}, "emptiest_Al_site_before_it_was_emptied": {"neighbours_A": {"Al": [2.82, 2.82, 2.82, 2.82, 2.82, 2.82, 2.82, 2.82, 2.82, 2.82, 2.82, 2.82]}, "next_atom_beyond_those_A": 3.99, "Voronoi_volume_A3": 15.9}, "nearest_atom_to_that_site_now_A": 2.71, "Cu_to_that_A": 2.89, "over_the_lowest_form_eV": {"r²SCAN": 0.0}}, {"form": "B", "Cu": {"neighbours_A": {"Al": [2.76, 2.77, 2.77, 2.77, 2.78, 2.78, 2.79, 2.79, 2.8, 2.8, 2.8, 2.82]}, "next_atom_beyond_those_A": 3.98, "Voronoi_volume_A3": 15.3, "from_the_nearest_Al_site_A": 0.04}, "emptiest_Al_site_before_it_was_emptied": {"neighbours_A": {"Al": [2.82, 2.82, 2.82, 2.82, 2.82, 2.82, 2.82, 2.82, 2.82, 2.82, 2.82, 2.82]}, "next_atom_beyond_those_A": 3.99, "Voronoi_volume_A3": 15.9}, "nearest_atom_to_that_site_now_A": 2.78, "Cu_to_that_A": 5.61, "over_the_lowest_form_eV": {"r²SCAN": 0.02}}], "lowest_form_over_the_lowest_state_of_Cu_here_eV": {"r²SCAN": 0.73, "PBEsol": 0.75, "RPBE": 0.64}, "main_hops": [{"hop": 1, "between_forms": ["A", "A"], "atoms_that_move_A": [["Cu", 2.95]], "Cu_at_the_top": {"neighbours_A": {"Al": [2.47, 2.47, 2.47, 2.47, 3.02, 3.02, 3.04, 3.04]}, "next_atom_beyond_those_A": 3.71, "Voronoi_volume_A3": 18.8}, "top_over_its_two_ends_eV": {"r²SCAN": [0.65, 0.65]}, "top_over_the_lowest_form_eV": {"r²SCAN": 0.65}}], "lowest_route_in_any_direction": {"hops_in_a_repeat": 4, "repeat_A": 2.83, "highest_hop": 1, "migration_barrier_eV": {"r²SCAN": 0.65, "PBEsol": 0.59, "RPBE": 0.51}}}, {"defect": "Cu as an interstitial, or on a site beside an interstitial Al atom", "not_calculated": "The learned potential put this defect's forms, and any routes that it found, over 1 eV above another's."}], "at_the_interface": [{"defect": "Cu on a site", "searched": {"PET-MAD": {"starts": 10, "forms": 2}, "r²SCAN": {"forms": 2}}, "forms": [{"form": "A", "Cu": {"height_A": -3.5, "neighbours_A": {"Al": [2.74, 2.74, 2.74, 2.78, 2.78, 2.78, 2.78, 2.78, 2.78, 2.85, 2.85, 2.85]}, "next_atom_beyond_those_A": 3.97, "Voronoi_volume_A3": 15.3, "from_the_nearest_Al_site_A": 0.03}, "over_the_lowest_form_eV": {"r²SCAN": 0.0}}], "lowest_form_over_the_lowest_state_of_Cu_here_eV": {"r²SCAN": 0.0, "PBEsol": 0.0, "RPBE": 0.0}}, {"defect": "Cu in place of Al, with one Al vacancy", "searched": {"PET-MAD": {"starts": 58, "forms": 26, "paths": 36}, "r²SCAN": {"forms": 6, "paths": 5, "further_tops_looked_at": 1}}, "forms": [{"form": "A", "Cu": {"height_A": -3.47, "neighbours_A": {"Al": [2.71, 2.72, 2.73, 2.74, 2.74, 2.75, 2.76, 2.76, 2.79, 2.82, 2.82]}, "next_atom_beyond_those_A": 3.94, "Voronoi_volume_A3": 15.8, "from_the_nearest_Al_site_A": 0.06}, "emptiest_Al_site_before_it_was_emptied": {"height_A": -3.47, "neighbours_A": {"Al": [2.81, 2.81, 2.81, 2.82, 2.82, 2.82, 2.82, 2.82, 2.82, 2.85, 2.85, 2.85]}, "next_atom_beyond_those_A": 3.99, "Voronoi_volume_A3": 16.0}, "nearest_atom_to_that_site_now_A": 2.69, "Cu_to_that_A": 2.88, "over_the_lowest_form_eV": {"r²SCAN": 0.0}}, {"form": "B", "Cu": {"height_A": -3.47, "neighbours_A": {"Al": [2.71, 2.72, 2.74, 2.74, 2.75, 2.75, 2.76, 2.76, 2.79, 2.82, 2.82]}, "next_atom_beyond_those_A": 3.94, "Voronoi_volume_A3": 15.9, "from_the_nearest_Al_site_A": 0.07}, "emptiest_Al_site_before_it_was_emptied": {"height_A": -3.47, "neighbours_A": {"Al": [2.81, 2.81, 2.81, 2.82, 2.82, 2.82, 2.82, 2.82, 2.82, 2.85, 2.85, 2.85]}, "next_atom_beyond_those_A": 3.99, "Voronoi_volume_A3": 16.0}, "nearest_atom_to_that_site_now_A": 2.69, "Cu_to_that_A": 2.89, "over_the_lowest_form_eV": {"r²SCAN": 0.0}}, {"form": "C", "Cu": {"height_A": -3.48, "neighbours_A": {"Al": [2.73, 2.74, 2.76, 2.76, 2.77, 2.78, 2.78, 2.81, 2.83, 2.83, 2.84, 2.84]}, "next_atom_beyond_those_A": 3.94, "Voronoi_volume_A3": 15.3, "from_the_nearest_Al_site_A": 0.04}, "emptiest_Al_site_before_it_was_emptied": {"height_A": -3.47, "neighbours_A": {"Al": [2.81, 2.81, 2.81, 2.82, 2.82, 2.82, 2.82, 2.82, 2.82, 2.85, 2.85, 2.85]}, "next_atom_beyond_those_A": 3.99, "Voronoi_volume_A3": 16.0}, "nearest_atom_to_that_site_now_A": 2.72, "Cu_to_that_A": 4.86, "over_the_lowest_form_eV": {"r²SCAN": 0.02}}], "lowest_form_over_the_lowest_state_of_Cu_here_eV": {"r²SCAN": 0.76, "PBEsol": 0.8, "RPBE": 0.67}, "main_hops": [{"hop": 1, "between_forms": ["B", "B"], "atoms_that_move_A": [["Al", 2.6]], "Al_at_the_top": {"height_A": -3.32, "neighbours_A": {"Cu": [2.45], "Al": [2.57, 2.59, 2.74, 2.89, 2.89]}, "next_atom_beyond_those_A": 3.29, "Voronoi_volume_A3": 19.8}, "top_over_its_two_ends_eV": {"r²SCAN": [0.5, 0.5]}, "top_over_the_lowest_form_eV": {"r²SCAN": 0.51}}, {"hop": 2, "between_forms": ["A", "one that isn't listed"], "atoms_that_move_A": [["Al", 2.6]], "Al_at_the_top": {"height_A": -3.32, "neighbours_A": {"Cu": [2.45], "Al": [2.57, 2.59, 2.74, 2.88, 2.89]}, "next_atom_beyond_those_A": 3.29, "Voronoi_volume_A3": 19.7}, "top_over_the_lowest_form_eV": {"r²SCAN": 0.51}}, {"hop": 3, "between_forms": ["B", "one that isn't listed"], "atoms_that_move_A": [["Al", 2.55]], "Al_at_the_top": {"height_A": -3.53, "neighbours_A": {"Cu": [2.47], "Al": [2.56, 2.58, 2.7, 2.88, 2.88]}, "next_atom_beyond_those_A": 3.31, "Voronoi_volume_A3": 19.8}, "top_over_the_lowest_form_eV": {"r²SCAN": 0.52}}, {"hop": 4, "between_forms": ["A", "B"], "atoms_that_move_A": [["Cu", 2.95]], "Cu_at_the_top": {"height_A": -3.2, "neighbours_A": {"Al": [2.4, 2.41, 2.54, 2.54, 2.81, 2.81]}, "next_atom_beyond_those_A": 3.35, "Voronoi_volume_A3": 18.8}, "top_over_its_two_ends_eV": {"r²SCAN": [0.55, 0.55]}, "top_over_the_lowest_form_eV": {"r²SCAN": 0.55}}], "lowest_route_along_[-101]": {"hops_in_a_repeat": 4, "repeat_A": {"[-101]": 1.41, "[1-21]": 2.45}, "highest_hop": 4, "migration_barrier_eV": {"r²SCAN": 0.55, "PBEsol": 0.48, "RPBE": 0.42}}, "lowest_route_along_[1-21]": {"hops_in_a_repeat": 4, "repeat_A": {"[-101]": 1.41, "[1-21]": 2.45}, "highest_hop": 4, "migration_barrier_eV": {"r²SCAN": 0.55, "PBEsol": 0.48, "RPBE": 0.42}}}, {"defect": "Cu as an interstitial, or on a site beside an interstitial Al atom", "not_calculated": "The learned potential put this defect's forms, and any routes that it found, over 1 eV above another's."}], "result": {"in the perfect crystal": {"carried_in_r²SCAN_by": "Cu in place of Al, with one Al vacancy", "activation_energy_eV": {"r²SCAN": 1.39, "PBEsol": 1.34, "RPBE": 1.14}}, "along [-101]": {"carried_in_r²SCAN_by": "Cu in place of Al, with one Al vacancy", "activation_energy_eV": {"r²SCAN": 1.31, "PBEsol": 1.28, "RPBE": 1.09}}, "along [1-21]": {"carried_in_r²SCAN_by": "Cu in place of Al, with one Al vacancy", "activation_energy_eV": {"r²SCAN": 1.31, "PBEsol": 1.28, "RPBE": 1.09}}, "segregation_energy_eV_negative_if_bound": {"r²SCAN": 0.04, "PBEsol": 0.02, "RPBE": 0.01}, "easiest_top_over_the_lowest_state_in_the_perfect_crystal_eV": {"r²SCAN": 1.35, "PBEsol": 1.31, "RPBE": 1.1}, "easiest_direction_less_the_perfect_crystal_eV": {"r²SCAN": -0.08, "PBEsol": -0.05, "RPBE": -0.05}, "agreement": "In r²SCAN the activation energy is lower along the interface. In PBEsol and RPBE the difference is within 0.05 eV of zero. They span 0.03 eV, or 38% of the largest.", "with_the_segregation_energy_counted": {"about": "That difference plus the segregation energy is the change in the activation energy of the flux of Cu, while it's dilute and in equilibrium with the perfect crystal. A strongly bound one soon fills its sites, and then gains less.", "easiest_direction_less_the_perfect_crystal_eV": {"r²SCAN": -0.04, "PBEsol": -0.03, "RPBE": -0.04}, "agreement": "In r²SCAN, PBEsol and RPBE the difference is within 0.05 eV of zero."}, "log10_rates": {"about": "The common logarithm of (kT/h) exp(−E/kT), per second, with that activation energy as E. The prefactor is assumed, and entropies and correlation are left out, so it may be off by a few powers of ten.", "at_100_C": {"easiest direction": {"r²SCAN": -4.8, "PBEsol": -4.4, "RPBE": -1.8, "spread": 3.0}, "perfect crystal": {"r²SCAN": -5.9, "PBEsol": -5.2, "RPBE": -2.5, "spread": 3.4}}, "at_400_C": {"easiest direction": {"r²SCAN": 3.3, "PBEsol": 3.6, "RPBE": 5.0, "spread": 1.7}, "perfect crystal": {"r²SCAN": 2.7, "PBEsol": 3.1, "RPBE": 4.6, "spread": 1.9}}}}, "structures": {"of": "Cu in place of Al, with one Al vacancy, at the interface, relaxed in r²SCAN", "cell_A": [[8.4748, 4.8929, 0.0], [-8.4748, 4.8929, 0.0], [1.4125, -0.8155, 23.5878]], "interface_at_z_A": 11.79, "symbols": "N Ti N Ti N Ti N Ti N Ti N Ti N Ti N Ti N Ti N Ti N Ti N Ti Al Al Al Al Al Al Al Al Al Al Al Al Ti N Ti N Ti Ti N Ti N Ti Ti N Ti N Ti Ti N Ti N Ti Ti N Ti N Ti Ti N Ti N Ti Ti N Ti N Ti Ti N Ti N Ti Ti N Ti N Ti Ti N Ti N Ti Ti N Ti N Ti Ti N Ti N Ti Al Al Al Al Al Al Al Al Al Al Al Al Al Al Al Al Al Al Al Al Al Al Al Al Al Al Al Al Al Al Al Al Al Al Al Al Al Al Al Al Al Al Al Al Al Al Al Al Al Al Al Al Al Al Al Al Al Al Cu", "lowest_form_A": [[-2.82, 3.26, 19.21], [-1.41, 2.44, 20.41], [-4.23, 5.71, 19.21], [-2.82, 4.89, 20.41], [1.42, 0.81, 19.21], [2.83, -0.0, 20.41], [0.0, 3.26, 19.21], [1.42, 2.44, 20.41], [-1.41, 5.71, 19.21], [0.0, 4.89, 20.41], [2.83, 3.26, 19.21], [4.24, 2.44, 20.41], [1.42, 5.71, 19.21], [2.83, 4.89, 20.41], [0.0, 8.15, 19.21], [1.42, 7.34, 20.41], [5.66, 3.26, 19.21], [7.07, 2.44, 20.41], [4.24, 5.71, 19.21], [5.66, 4.89, 20.41], [2.83, 8.15, 19.21], [4.24, 7.34, 20.41], [7.07, 5.71, 19.21], [8.48, 4.89, 20.41], [-4.23, 4.08, 22.67], [-5.64, 6.52, 22.67], [0.0, 1.63, 22.67], [-1.41, 4.08, 22.67], [-2.82, 6.52, 22.67], [1.42, 4.08, 22.67], [0.0, 6.52, 22.67], [-1.41, 8.97, 22.67], [4.24, 4.08, 22.67], [2.83, 6.52, 22.67], [1.42, 8.97, 22.67], [5.66, 6.52, 22.67], [-1.41, 2.45, 12.92], [-4.23, 4.08, 14.12], [-2.82, 3.26, 15.37], [-1.41, 2.44, 16.67], [-4.23, 4.08, 17.96], [-2.82, 4.89, 12.92], [-5.64, 6.52, 14.12], [-4.23, 5.71, 15.37], [-2.82, 4.89, 16.67], [-5.64, 6.52, 17.96], [2.83, -0.0, 12.92], [0.0, 1.63, 14.12], [1.42, 0.81, 15.37], [2.83, -0.0, 16.67], [0.0, 1.63, 17.96], [1.42, 2.45, 12.92], [-1.41, 4.08, 14.12], [0.01, 3.26, 15.37], [1.42, 2.44, 16.67], [-1.41, 4.08, 17.96], [0.01, 4.89, 12.92], [-2.82, 6.52, 14.12], [-1.41, 5.71, 15.37], [0.01, 4.89, 16.67], [-2.82, 6.52, 17.96], [4.25, 2.44, 12.92], [1.42, 4.08, 14.13], [2.83, 3.26, 15.37], [4.24, 2.44, 16.67], [1.42, 4.08, 17.96], [2.83, 4.89, 12.93], [0.01, 6.52, 14.12], [1.42, 5.71, 15.37], [2.83, 4.89, 16.67], [0.0, 6.52, 17.96], [1.42, 7.34, 12.92], [-1.41, 8.97, 14.13], [0.01, 8.15, 15.37], [1.42, 7.34, 16.67], [-1.41, 8.97, 17.96], [7.07, 2.45, 12.92], [4.24, 4.07, 14.12], [5.66, 3.26, 15.37], [7.07, 2.44, 16.67], [4.24, 4.08, 17.96], [5.66, 4.89, 12.92], [2.83, 6.52, 14.12], [4.24, 5.71, 15.37], [5.66, 4.89, 16.67], [2.83, 6.52, 17.96], [4.24, 7.34, 12.92], [1.42, 8.97, 14.12], [2.83, 8.15, 15.37], [4.24, 7.34, 16.67], [1.42, 8.97, 17.96], [8.48, 4.9, 12.92], [5.66, 6.52, 14.12], [7.07, 5.71, 15.37], [8.48, 4.89, 16.67], [5.66, 6.52, 17.96], [-4.23, 4.07, 1.44], [-2.82, 3.26, 3.75], [-1.39, 2.45, 6.08], [-2.85, 3.28, 10.62], [-5.64, 6.52, 1.43], [-4.22, 5.69, 3.77], [-2.82, 4.83, 6.16], [-5.6, 6.48, 8.34], [-4.23, 5.68, 10.64], [0.0, 1.63, 1.44], [1.43, 0.81, 3.73], [2.86, -0.02, 6.09], [-0.0, 1.66, 8.34], [1.42, 0.81, 10.66], [-1.41, 4.07, 1.44], [0.01, 3.26, 3.73], [1.43, 2.43, 6.07], [0.02, 3.26, 10.65], [-2.82, 6.52, 1.44], [-1.41, 5.7, 3.75], [-0.02, 4.87, 6.1], [-2.81, 6.39, 8.36], [-1.4, 5.73, 10.66], [1.42, 4.08, 1.44], [2.84, 3.25, 3.73], [4.26, 2.44, 6.07], [1.39, 4.07, 8.34], [2.84, 3.25, 10.66], [0.0, 6.52, 1.44], [1.41, 5.69, 3.75], [2.83, 4.89, 6.07], [-0.02, 6.49, 8.35], [1.42, 5.71, 10.66], [-1.41, 8.97, 1.43], [-0.0, 8.15, 3.73], [1.4, 7.33, 6.06], [-1.42, 8.99, 8.34], [0.01, 8.17, 10.66], [4.24, 4.07, 1.44], [5.66, 3.26, 3.74], [7.05, 2.42, 6.08], [4.26, 4.08, 8.35], [5.66, 3.26, 10.66], [2.83, 6.52, 1.44], [4.24, 5.71, 3.73], [5.65, 4.91, 6.08], [2.84, 6.55, 8.34], [4.24, 5.7, 10.66], [1.42, 8.96, 1.44], [2.83, 8.14, 3.74], [4.24, 7.36, 6.09], [1.44, 8.96, 8.35], [2.84, 8.16, 10.64], [5.66, 6.52, 1.44], [7.07, 5.71, 3.74], [8.49, 4.88, 6.06], [5.66, 6.68, 8.34], [7.05, 5.73, 10.65], [-4.29, 4.07, 8.33]], "top_of_the_easiest_route_A": [[-2.82, 3.26, 19.21], [-1.41, 2.44, 20.41], [-4.23, 5.71, 19.21], [-2.82, 4.89, 20.41], [1.42, 0.81, 19.21], [2.83, -0.0, 20.41], [0.0, 3.26, 19.21], [1.42, 2.44, 20.41], [-1.41, 5.71, 19.21], [0.0, 4.89, 20.41], [2.83, 3.26, 19.21], [4.24, 2.44, 20.41], [1.42, 5.71, 19.21], [2.83, 4.89, 20.41], [0.0, 8.15, 19.21], [1.42, 7.34, 20.41], [5.66, 3.26, 19.21], [7.07, 2.44, 20.41], [4.24, 5.71, 19.21], [5.66, 4.89, 20.41], [2.83, 8.15, 19.21], [4.24, 7.34, 20.41], [7.07, 5.71, 19.21], [8.48, 4.89, 20.41], [-4.23, 4.08, 22.67], [-5.64, 6.52, 22.67], [0.0, 1.63, 22.67], [-1.41, 4.08, 22.67], [-2.82, 6.52, 22.67], [1.42, 4.08, 22.67], [0.0, 6.52, 22.67], [-1.41, 8.97, 22.67], [4.24, 4.08, 22.67], [2.83, 6.52, 22.67], [1.42, 8.97, 22.67], [5.66, 6.52, 22.67], [-1.4, 2.44, 12.93], [-4.23, 4.07, 14.13], [-2.82, 3.25, 15.38], [-1.41, 2.44, 16.67], [-4.23, 4.08, 17.96], [-2.82, 4.89, 12.94], [-5.64, 6.52, 14.12], [-4.23, 5.7, 15.37], [-2.82, 4.89, 16.67], [-5.64, 6.52, 17.96], [2.84, -0.01, 12.92], [0.01, 1.62, 14.13], [1.42, 0.81, 15.37], [2.83, -0.0, 16.67], [0.0, 1.63, 17.96], [1.42, 2.44, 12.92], [-1.41, 4.07, 14.13], [0.01, 3.26, 15.37], [1.42, 2.44, 16.67], [-1.41, 4.07, 17.96], [-0.0, 4.88, 12.92], [-2.82, 6.52, 14.13], [-1.4, 5.7, 15.37], [0.01, 4.89, 16.67], [-2.82, 6.52, 17.96], [4.25, 2.43, 12.92], [1.42, 4.07, 14.12], [2.83, 3.26, 15.37], [4.24, 2.44, 16.67], [1.42, 4.07, 17.96], [2.83, 4.88, 12.92], [0.0, 6.52, 14.12], [1.42, 5.7, 15.37], [2.83, 4.89, 16.67], [0.0, 6.52, 17.96], [1.42, 7.33, 12.92], [-1.4, 8.96, 14.12], [0.01, 8.15, 15.37], [1.42, 7.33, 16.67], [-1.41, 8.97, 17.96], [7.07, 2.43, 12.92], [4.24, 4.07, 14.12], [5.66, 3.25, 15.37], [7.07, 2.44, 16.67], [4.24, 4.08, 17.96], [5.66, 4.88, 12.93], [2.83, 6.52, 14.13], [4.24, 5.7, 15.37], [5.66, 4.89, 16.67], [2.83, 6.52, 17.96], [4.24, 7.33, 12.93], [1.42, 8.96, 14.12], [2.83, 8.15, 15.37], [4.24, 7.33, 16.67], [1.42, 8.97, 17.96], [8.49, 4.88, 12.92], [5.66, 6.52, 14.13], [7.07, 5.7, 15.37], [8.48, 4.89, 16.67], [5.66, 6.52, 17.96], [-4.23, 4.1, 1.44], [-2.82, 3.3, 3.76], [-1.41, 2.55, 6.12], [-2.82, 3.21, 10.73], [-5.64, 6.54, 1.43], [-4.22, 5.74, 3.74], [-2.82, 4.95, 6.14], [-5.61, 6.54, 8.32], [-4.21, 5.68, 10.61], [0.0, 1.65, 1.43], [1.43, 0.85, 3.74], [2.84, 0.04, 6.08], [0.01, 1.71, 8.35], [1.44, 0.81, 10.66], [-1.41, 4.1, 1.44], [0.0, 3.29, 3.73], [1.41, 2.5, 6.06], [0.03, 3.24, 10.65], [-2.82, 6.54, 1.43], [-1.42, 5.74, 3.74], [-0.0, 4.94, 6.08], [-2.82, 6.7, 8.3], [-1.42, 5.68, 10.61], [1.41, 4.1, 1.43], [2.83, 3.3, 3.71], [4.24, 2.51, 6.03], [1.39, 4.11, 8.34], [2.84, 3.26, 10.66], [0.0, 6.54, 1.43], [1.4, 5.74, 3.74], [2.83, 4.95, 6.05], [-0.03, 6.54, 8.32], [1.4, 5.7, 10.66], [-1.41, 9.0, 1.43], [0.01, 8.19, 3.71], [1.43, 7.4, 6.06], [-1.39, 9.07, 8.33], [0.0, 8.15, 10.66], [4.24, 4.1, 1.43], [5.66, 3.31, 3.72], [7.07, 2.51, 6.03], [4.22, 4.17, 8.33], [5.66, 3.28, 10.66], [2.83, 6.55, 1.43], [4.24, 5.76, 3.74], [5.66, 4.97, 6.07], [2.82, 6.6, 8.35], [4.23, 5.71, 10.67], [1.42, 8.99, 1.43], [2.83, 8.19, 3.73], [4.25, 7.44, 6.12], [1.45, 9.01, 8.34], [2.81, 8.14, 10.65], [5.65, 6.55, 1.44], [7.07, 5.76, 3.74], [8.48, 4.95, 6.05], [5.66, 6.68, 8.37], [7.08, 5.71, 10.67], [-2.82, 4.32, 8.59]]}, "run_times": ["search for forms and paths on the learned potential PET-MAD, 14 runs (107 to 156 atoms): 2 to 792 s each on 8 vCPUs (AMD EPYC, Intel Xeon).", "search for forms and paths on the learned potential PET-MAD, 2 runs (155 to 157 atoms): 387 to 1,628 s each on 16 vCPUs (AMD EPYC, Intel Xeon).", "force constants on the learned potential PET-MAD, from which DFT's optimiser starts, 8 runs (155 to 156 atoms): 45 to 125 s each on 8 vCPUs (AMD EPYC, Intel Xeon).", "r²SCAN relaxations of forms, paths and saddles in the DFT code, 10 runs (155 to 156 atoms): 13 to 63 s each on one H100.", "r²SCAN single point, with a search for lower electronic states, in the DFT code (156 atoms): 764 s on 16 vCPUs (AMD EPYC 9755).", "PBEsol stresses of the perfect crystal, for its lattice, in the DFT code (1 atoms): 4 s on 16 vCPUs (AMD EPYC).", "PBEsol single point, with a search for lower electronic states, in the DFT code, 8 runs (107 to 156 atoms): 14 to 29 s each on one H100.", "RPBE stresses of the perfect crystal, for its lattice, in the DFT code (1 atoms): 4 s on 16 vCPUs (AMD EPYC).", "RPBE single point, with a search for lower electronic states, in the DFT code, 7 runs (107 to 156 atoms): 15 to 30 s each on one H100.", "r²SCAN single point, with a search for lower electronic states, in the DFT code, 11 runs (107 to 155 atoms): 17 to 64 s each on one H100.", "PBEsol single point, with a search for lower electronic states, in the DFT code, 2 runs (155 to 156 atoms): 256 to 354 s each on 16 vCPUs (AMD EPYC).", "RPBE single point, with a search for lower electronic states, in the DFT code, 3 runs (155 to 156 atoms): 267 to 394 s each on 16 vCPUs (AMD EPYC, Intel Xeon 6975P-C).", "r²SCAN single point, with a search for lower electronic states, in the DFT code (156 atoms): 43 s on one H200.", "r²SCAN relaxations of forms, paths and saddles in the DFT code, 6 runs (107 to 108 atoms): 124 to 470 s each on 8 vCPUs (Intel Xeon).", "r²SCAN single point, with a search for lower electronic states, in the DFT code (108 atoms): 138 s on 8 vCPUs (AMD EPYC).", "PBEsol single point, with a search for lower electronic states, in the DFT code (108 atoms): 62 s on 8 vCPUs (AMD EPYC).", "RPBE single point, with a search for lower electronic states, in the DFT code (108 atoms): 65 s on 8 vCPUs (AMD EPYC)."]}